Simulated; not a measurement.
{"series": "Selective deposition: Mo(C₆H₆)₂ [bis(benzene)molybdenum] on a layer of each inhibitor on bare Mo(110)", "what_changes": "the inhibitor", "about": "These values are gathered from the members' own records, and the series may have further members that aren't given here. A pair of members is compared in the methods that have both. The methods disagree on it if two put it in opposite orders, each by more than any stated margin, and it's otherwise too close to tell if one is within that margin. Signs are counted likewise. A percentage is null where the mean size is within the margin. Agreement between methods doesn't show that they're right.", "quantities": [{"quantity": "the whole precursor's adsorption energy on the full layer, in eV", "methods_and_checks": ["Plane-wave PAW DFT on slabs in the DFT code. Learned potentials proposed the structures, r²SCAN+rVV10 converged them, and any other method is a single point on those. Energies have no zero-point terms. Each member has the fastest of its searched reactions, by transition-state theory at 250 °C and 10 Pa, so the sort can change along the series. A product can fall back until its by-product leaves, or until a further step uses it up, which is assumed to take a second. An H atom that splits off an arriving molecule on a metal is assumed not to return. The layer is one packing in a small periodic cell, on an ideal slab, and a missing molecule repeats in every cell. A real layer has a range of gaps, and boundaries and dirt, and can spread aside to make room. A co-reactant can also change it, as by hydrolysing a silane's remaining ligands. So these numbers don't say whether a real film grows. No barrier in a layer has been checked against a measurement. Forty cases on layers were searched again, from another seed and with twice the effort. In r²SCAN+rVV10, 76 bound states moved by 0.06 eV on average (5% of the binding), and three were lower by 0.2 to 0.9 eV. 126 reactions' tops moved by 0.15 eV (13% of their mean distance from the gas's level): 12 were lower by 0.2 to 1.3 eV, and 14 higher by 0.2 to 1.0. So the fastest rate at 250 °C moved over a hundredfold on 17 of 75 faces. Both searches share their potentials and their rules for sites, and can miss the same path. These are calculated steps on ideal slabs, and no forecast of whether or where a film grows, even where the methods agree. A rule that we built on such steps called 22 of 50 published cases of selective deposition rightly (44%), where always saying “no selectivity” gets 25."], "members": [{"member": "SiMe₂(NMe₂)₂ [bis(dimethylamino)dimethylsilane]", "r²SCAN+rVV10": -0.69, "rev-vdW-DF2": -0.58, "optB88-vdW": -0.81}, {"member": "SiMe₃(NMe₂) [(dimethylamino)trimethylsilane]", "r²SCAN+rVV10": -0.65, "rev-vdW-DF2": -0.56, "optB88-vdW": -0.77}, {"member": "aniline", "r²SCAN+rVV10": -0.65, "rev-vdW-DF2": -0.54, "optB88-vdW": -0.71}]}, {"quantity": "the energy of the fastest reaction's top on the full layer, from the reactants, in eV"}, {"quantity": "the whole precursor's adsorption energy on the layer with one molecule missing, in eV", "methods_and_checks": ["Plane-wave PAW DFT on slabs in the DFT code. Learned potentials proposed the structures, r²SCAN+rVV10 converged them, and any other method is a single point on those. Energies have no zero-point terms. Each member has the fastest of its searched reactions, by transition-state theory at 250 °C and 10 Pa, so the sort can change along the series. A product can fall back until its by-product leaves, or until a further step uses it up, which is assumed to take a second. An H atom that splits off an arriving molecule on a metal is assumed not to return. The layer is one packing in a small periodic cell, on an ideal slab, and a missing molecule repeats in every cell. A real layer has a range of gaps, and boundaries and dirt, and can spread aside to make room. A co-reactant can also change it, as by hydrolysing a silane's remaining ligands. So these numbers don't say whether a real film grows. No barrier in a layer has been checked against a measurement. Forty cases on layers were searched again, from another seed and with twice the effort. In r²SCAN+rVV10, 76 bound states moved by 0.06 eV on average (5% of the binding), and three were lower by 0.2 to 0.9 eV. 126 reactions' tops moved by 0.15 eV (13% of their mean distance from the gas's level): 12 were lower by 0.2 to 1.3 eV, and 14 higher by 0.2 to 1.0. So the fastest rate at 250 °C moved over a hundredfold on 17 of 75 faces. Both searches share their potentials and their rules for sites, and can miss the same path. These are calculated steps on ideal slabs, and no forecast of whether or where a film grows, even where the methods agree. A rule that we built on such steps called 22 of 50 published cases of selective deposition rightly (44%), where always saying “no selectivity” gets 25."], "members": [{"member": "SiMe₂(NMe₂)₂ [bis(dimethylamino)dimethylsilane]", "r²SCAN+rVV10": -2.6, "rev-vdW-DF2": -2.35, "optB88-vdW": -2.42}, {"member": "SiMe₃(NMe₂) [(dimethylamino)trimethylsilane]", "r²SCAN+rVV10": -3.09, "rev-vdW-DF2": -2.76, "optB88-vdW": -2.75}, {"member": "aniline", "r²SCAN+rVV10": -1.59, "rev-vdW-DF2": -1.29, "optB88-vdW": -1.17}]}, {"quantity": "the energy of the fastest reaction's top on the layer with one molecule missing, from the reactants, in eV"}]}